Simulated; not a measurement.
{"series": "Single impacts of He at 25 eV on a monolayer of MoS₂, along the normal", "what_changes": "the aim", "about": "These values are gathered from the members' own records, and the series may have further members that aren't given here. A pair of members is compared in the methods that have both. The methods disagree on it if two put it in opposite orders, each by more than any stated margin, and it's otherwise too close to tell if one is within that margin. Signs are counted likewise. A percentage is null where the mean size is within the margin. Agreement between methods doesn't show that they're right.", "quantities": [{"quantity": "the share of its energy that the projectile takes away, in %", "methods_and_checks": ["Each value is from one trajectory of a neutral atom into a slab at rest, by Born–Oppenheimer dynamics in VASP in the functional that is named. It hasn't been checked against measurements. The periodic cells are small, which can change what leaves and the damage. Such cells were tested against much larger ones with Ar, on a learned potential. Where either cell lost an atom off its top, both lost as many in about 70%. The counts of broken bonds differed by 28% of their mean. Bonds are judged by distance."], "members": [{"member": "a point 0.1 Å from the highest Mo atom", "note": "In r²SCAN: The He is reflected, and keeps 21.33 eV (85.3% of its energy). Nothing else leaves within 90 fs. No bond is left broken or new.", "r²SCAN": 85.3}, {"member": "point 1 of an evenly scattered sequence", "note": "In r²SCAN: The He goes right through the slab, and keeps 24.12 eV (96.5% of its energy). Nothing else leaves within 91 fs. No bond is left broken or new.", "r²SCAN": 96.5}]}, {"quantity": "the greatest kinetic energy of any of the slab's atoms, in eV", "methods_and_checks": ["Each value is from one trajectory of a neutral atom into a slab at rest, by Born–Oppenheimer dynamics in VASP in the functional that is named. It hasn't been checked against measurements."], "members": [{"member": "a point 0.1 Å from the highest Mo atom", "r²SCAN": 2.91}, {"member": "point 1 of an evenly scattered sequence", "r²SCAN": 0.26}]}, {"quantity": "the potential energy at the step with the greatest force on the projectile, in eV", "methods_and_checks": ["Single points in VASP on structures from one r²SCAN trajectory for each member, counted from the slab at rest and the projectile far away. All the methods share those structures, and what an impact leaves is partly chance, so their agreement doesn't make a jump between members a trend. No such energy has been checked against a measurement."], "members": [{"member": "a point 0.1 Å from the highest Mo atom", "r²SCAN": 24.01, "r²SCAN+rVV10": 23.97, "PBEsol": 23.37, "RPBE": 24.27}, {"member": "point 1 of an evenly scattered sequence", "r²SCAN": 5.01, "r²SCAN+rVV10": 4.96, "PBEsol": 4.59, "RPBE": 5.15}], "agreement": {"margin": 0.2, "all methods": {"on_each_member's_sign": {"agree": 2, "disagree": 0}, "on_each_pair's_order": {"agree": 1, "disagree": 0}}, "r²SCAN+rVV10 against r²SCAN": {"on_each_member's_sign": {"agree": 2, "disagree": 0}, "on_each_pair's_order": {"agree": 1, "disagree": 0}, "mean_difference": -0.045, "mean_absolute_difference_as_percent_of_the_mean_size": 0.3, "mean_absolute_difference_in_changes_between_members_as_percent_of_their_mean_size": 0.1}, "PBEsol against r²SCAN": {"on_each_member's_sign": {"agree": 2, "disagree": 0}, "on_each_pair's_order": {"agree": 1, "disagree": 0}, "mean_difference": -0.53, "mean_absolute_difference_as_percent_of_the_mean_size": 3.7, "mean_absolute_difference_in_changes_between_members_as_percent_of_their_mean_size": 1.2}, "RPBE against r²SCAN": {"on_each_member's_sign": {"agree": 2, "disagree": 0}, "on_each_pair's_order": {"agree": 1, "disagree": 0}, "mean_difference": 0.2, "mean_absolute_difference_as_percent_of_the_mean_size": 1.4, "mean_absolute_difference_in_changes_between_members_as_percent_of_their_mean_size": 0.6}}}]}